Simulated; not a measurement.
{"material": "P-4m2 AlInAs₂(112) [zincblende (110)] on I4/mmm Ba₂ZrS₄(001)", "family": "junctions of semiconductors and insulators", "design": {"substrate": "Ba2ZrS4", "film": "AlInAs2", "fit": 1}, "method": "One abrupt interface between two stoichiometric slabs in vacuum, at 0 K, with the film strained to the substrate. Indices are on the axes of each space group's standard setting. Each crystal was relaxed beforehand in r²SCAN+rVV10 in VASP. The learned potential PET-MAD ranked its faces and endings, and with D3 chose the arrangement, and but for magnetic metals and some other magnets set the film's thinning and inner displacements and each slab's far face, which DFT holds as they are. r²SCAN+rVV10 in our DFT code (PAW, 480 eV, dipole correction) relaxed up to 6 Å on each side of the interface, and the same atoms of each slab alone, for up to three pairs of endings. The values are those of the pair with the highest work of separation less the cost of its two cuts, which is the potential's less what the bare slabs gain in DFT. Band edges are those of the unstrained bulk crystals in HSE06, plus any spin–orbit shift from r²SCAN in VASP, lined up by the atoms' potentials in each slab's middle, and followed to the interface along any field there.", "check_against_measurements": {"summary": "The valence offsets were compared with published measurements on 103 pairs, whatever face was measured, and the conduction offsets on 40, many of them derived from measured gaps. They were 0.91 and 0.93 eV off (root mean square). Half of the valence offsets were within 0.38 eV, but 19 missed by over 1 eV, and the worst by 3.9 eV. Sorted afterwards, those with a face that is said to be made neutral by a partly filled plane, or with a warning of a field, did no better than predicting no change, and those with a gap of over 6 eV were about 1.2 eV off. The work and the dipole are unchecked. About a fifth of the library was added after this comparison: most of its magnets, ordered alloys and semimetals, every crystal of over 24 atoms, and those with Pr, Nd or a noble gas.", "properties": {"valence offset": {"bar": "missed, with a mean error in a change of 0.92 eV, against a bar of 0.35 and 1.76 for predicting no change", "least_change_taken_as_resolved": "0.95 eV"}, "conduction offset": {"bar": "missed, with a mean error in a change of 0.70 eV, against a bar of 0.35 and 1.42 for predicting no change", "least_change_taken_as_resolved": "0.95 eV"}}}, "known_limit": "Our DFT code often warns that a k-mesh, which is shifted off Γ, lacks the crystal's symmetry. For 107 bulk crystals with that warning, the HSE06 gaps were within 0.1 eV of VASP's. Its effect on the slabs is untested.", "warnings": ["AlInAs₂ is a small ordered cell, which stands for a crystal whose mixed atoms are usually disordered. Its gap and band edges may differ from a random one's by a few tenths of an eV.", "Nothing tests how far the two crystals would react in time, or whether this interface could be grown. Other faces, endings or oxygen contents can give very different values."], "caution": "Some of these results are doubtful; see the notes after them.", "substrate": {"formula": "Ba2ZrS4", "space_group": "I4/mmm", "lattice_lengths_A": [4.958, 4.958, 15.764], "face": "(001)", "cells_in_the_ending": 1, "outer_planes_before_relaxing": "S, Ba at 0.3 Å, ZrS₂ at 2.6 Å", "on_the_relaxed_bare_face": "each element's outermost atom lies at a depth of 0.0 Å for S, 0.4 Å for Ba and 2.5 Å for Zr", "hse06_gap_eV": 1.36, "r2scan_rvv10_gap_without_spin_orbit_coupling_eV": 0.9, "spin_orbit_coupling_included": true, "bare_ionisation_energy_eV": 4.93, "bare_electron_affinity_eV": 3.56}, "film": {"formula": "AlInAs2", "space_group": "P-4m2", "lattice_lengths_A": [4.14, 4.14, 5.898], "face": "(112)", "cells_in_the_ending": 1, "outer_planes_before_relaxing": "AlInAs₂, AlInAs₂ at 2.2 Å", "on_the_relaxed_bare_face": "each element's outermost atom lies at a depth of 0.0 Å for As, 0.8 Å for In and 0.8 Å for Al", "note": "The lattice lengths are the unstrained crystal's, and the bare levels the strained film's.", "hse06_gap_eV": 1.4, "r2scan_rvv10_gap_without_spin_orbit_coupling_eV": 1.22, "spin_orbit_coupling_included": true, "bare_ionisation_energy_eV": 5.37, "bare_electron_affinity_eV": 3.97}, "fit": "3 cells of AlInAs₂(112) on 6 of Ba₂ZrS₄(001), with [20-1] along [010], in 147.5 Å² and 258 atoms; the film is strained by +3.6% and −2.5% in the plane and −0.4% along its normal", "values": {"valence_offset_eV": 0.92, "conduction_offset_eV": 0.95, "work_of_separation_J_per_m2": 0.52, "shortest_distance_across_A": 2.26, "interface_dipole_eV": 1.36, "alignment": "staggered (type II), with the lower conduction edge in Ba₂ZrS₄ and the higher valence edge in AlInAs₂"}, "standard_errors": {}, "definitions": {"valence_offset_eV": "The film's valence edge less the substrate's.", "conduction_offset_eV": "The film's conduction edge less the substrate's.", "work_of_separation_J_per_m2": "The energy to part the interface into two relaxed slabs, with the film still strained.", "shortest_distance_across_A": "The shortest distance between an atom of the substrate and one of the film.", "interface_dipole_eV": "How far joining raises the film's levels against the substrate's, from where a common vacuum level puts them."}, "search": ["the learned potential PET-MAD, with D3's dispersion, relaxed 32 placings, and has a work of separation of 0.57 J/m² for this one", "Ba₂ZrS₄ ends, before relaxing and in one cell of its face, in S, Ba at 0.3 Å, ZrS₂ at 2.6 Å", "AlInAs₂ ends, before relaxing and in one cell of its face, in AlInAs₂, AlInAs₂ at 2.2 Å", "AlInAs₂'s indices are on its ordered cell's axes, and its (112) is the (110) face of its parent zincblende"], "other_endings": [], "bonding": "shortest distance across 2.26 Å (Al–S, the film's atom first); contacts within 1.17 times their covalent radii and 0.7 Å of both atoms' shortest: Al–S 2.0 per nm² at 2.26–2.30 Å, As–S 0.7 per nm² at 2.30 Å, In–S 0.7 per nm² at 2.59 Å, As–Ba 5.4 per nm² at 3.11–3.74 Å, In–Ba 1.4 per nm² at 3.58–3.75 Å", "structure": {"cell_A": [[9.917, 0.0, 0.0], [0.0, 14.875, 0.0], [0.0, 0.0, 57.6]], "symbols": "S Ba Zr S S Ba S S Ba Zr S S Ba S S Ba Zr S S Ba S S Ba Zr S S Ba S S Ba Zr S S Ba S S Ba Zr S S Ba S S Ba Zr S S Ba S S Ba Zr S S Ba S S Ba Zr S S Ba S S Ba Zr S S Ba S S Ba Zr S S Ba S S Ba Zr S S Ba S S Ba Zr S S Ba S S Ba Zr S S Ba S S Ba Zr S S Ba S S Ba Zr S S Ba S S Ba Zr S S Ba S S Ba Zr S S Ba S As In Al As As In Al As As In Al As As In Al As As In Al As As In Al As As In Al As As In Al As As In Al As As In Al As As In Al As As In Al As As In Al As As In Al As As In Al As As In Al As As In Al As As In Al As As In Al As As In Al As As In Al As As In Al As As In Al As As In Al As As In Al As As In Al As As In Al As As In Al As As In Al As As In Al As As In Al As As In Al As As In Al As", "substrate_atoms": 126, "positions_from_the_learned_potential_A": [[4.95, 4.95, 6.7], [2.49, 2.48, 7.13], [4.96, 4.96, 9.23], [2.48, 4.96, 9.27], [4.96, 2.48, 9.27], [2.48, 2.48, 11.51], [0.0, 0.0, 11.85], [2.48, 2.48, 14.57], [0.0, 0.0, 14.92], [2.48, 2.48, 17.15], [4.96, 2.48, 17.15], [2.48, 4.96, 17.15], [4.96, 4.96, 19.39], [2.48, 2.48, 19.73], [4.96, 4.96, 22.45], [2.48, 2.48, 22.8], [0.08, 0.06, 24.95], [2.54, 14.82, 24.81], [0.04, 2.48, 24.95], [2.49, 2.8, 27.46], [0.78, 0.26, 27.56], [4.95, 9.91, 6.7], [2.49, 7.44, 7.13], [4.96, 9.91, 9.23], [2.48, 9.91, 9.27], [4.96, 7.44, 9.27], [2.48, 7.44, 11.51], [0.0, 4.96, 11.85], [2.48, 7.44, 14.57], [0.0, 4.96, 14.92], [2.48, 7.44, 17.15], [4.96, 7.44, 17.15], [2.48, 9.92, 17.15], [4.96, 9.92, 19.39], [2.48, 7.44, 19.73], [4.96, 9.92, 22.45], [2.48, 7.44, 22.8], [9.9, 4.96, 25.05], [2.49, 4.98, 25.12], [0.05, 7.48, 25.12], [2.57, 7.35, 27.19], [9.62, 4.82, 27.48], [4.95, 14.87, 6.7], [2.49, 12.39, 7.13], [4.96, 14.87, 9.23], [2.48, 14.87, 9.27], [4.96, 12.39, 9.27], [2.48, 12.4, 11.51], [0.0, 9.92, 11.85], [2.48, 12.4, 14.57], [0.0, 9.92, 14.92], [2.48, 12.4, 17.15], [4.96, 12.4, 17.15], [2.48, 14.88, 17.15], [4.96, 14.88, 19.39], [2.48, 12.4, 19.73], [4.96, 14.88, 22.45], [2.48, 12.4, 22.8], [9.86, 9.94, 24.92], [2.44, 9.9, 25.14], [9.84, 12.42, 25.09], [2.44, 12.42, 26.98], [9.47, 10.15, 27.88], [9.91, 4.95, 6.7], [7.44, 2.48, 7.13], [0.0, 4.96, 9.23], [7.44, 4.96, 9.27], [0.01, 2.48, 9.27], [7.44, 2.48, 11.51], [4.96, 0.0, 11.85], [7.44, 2.48, 14.57], [4.96, 0.0, 14.92], [7.44, 2.48, 17.15], [9.92, 2.48, 17.15], [7.44, 4.96, 17.15], [9.92, 4.96, 19.39], [7.44, 2.48, 19.73], [9.92, 4.96, 22.45], [7.44, 2.48, 22.8], [4.97, 14.84, 25.01], [7.48, 0.07, 25.23], [4.91, 2.47, 25.29], [7.47, 2.6, 27.18], [4.84, 14.37, 27.73], [9.91, 9.91, 6.7], [7.44, 7.44, 7.13], [0.0, 9.91, 9.23], [7.44, 9.91, 9.27], [0.01, 7.44, 9.27], [7.44, 7.44, 11.51], [4.96, 4.96, 11.85], [7.44, 7.44, 14.57], [4.96, 4.96, 14.92], [7.44, 7.44, 17.15], [9.92, 7.44, 17.15], [7.44, 9.92, 17.15], [9.92, 9.92, 19.39], [7.44, 7.44, 19.73], [9.92, 9.92, 22.45], [7.44, 7.44, 22.8], [4.97, 4.96, 24.93], [7.4, 4.96, 24.89], [4.92, 7.45, 24.98], [7.46, 7.39, 27.08], [5.14, 5.37, 27.7], [9.91, 14.87, 6.7], [7.44, 12.39, 7.13], [0.0, 14.87, 9.23], [7.44, 14.87, 9.27], [0.01, 12.39, 9.27], [7.44, 12.4, 11.51], [4.96, 9.92, 11.85], [7.44, 12.4, 14.57], [4.96, 9.92, 14.92], [7.44, 12.4, 17.15], [9.92, 12.4, 17.15], [7.44, 14.88, 17.15], [9.92, 14.88, 19.39], [7.44, 12.4, 19.73], [9.92, 14.88, 22.45], [7.44, 12.4, 22.8], [4.95, 9.92, 24.91], [7.41, 9.91, 25.02], [5.04, 12.36, 24.98], [7.41, 12.54, 27.28], [4.82, 9.68, 27.75], [1.8, 5.35, 50.9], [0.93, 14.85, 50.15], [7.48, 2.5, 50.1], [5.16, 2.56, 50.74], [5.16, 14.07, 48.62], [1.15, 4.08, 48.66], [4.45, 1.6, 48.59], [2.01, 1.56, 48.42], [5.18, 2.89, 46.57], [4.48, 12.69, 46.46], [1.14, 0.34, 46.44], [2.0, 5.22, 46.41], [1.89, 1.65, 44.49], [4.48, 1.56, 44.42], [1.17, 4.05, 44.4], [5.33, 13.92, 44.32], [1.9, 5.36, 42.42], [4.5, 5.26, 42.35], [4.48, 12.72, 42.33], [5.34, 2.76, 42.25], [5.22, 14.03, 40.36], [1.2, 4.02, 40.28], [4.5, 1.56, 40.26], [2.05, 1.51, 40.18], [5.23, 2.87, 38.29], [4.52, 12.68, 38.21], [4.51, 5.27, 38.19], [2.06, 5.22, 38.12], [1.94, 1.62, 36.22], [4.53, 1.52, 36.14], [1.21, 4.02, 36.12], [8.69, 3.97, 36.05], [1.94, 5.29, 34.13], [1.24, 0.34, 34.0], [4.49, 12.66, 34.09], [5.33, 2.74, 33.95], [5.21, 14.05, 32.19], [1.31, 3.94, 31.93], [4.42, 1.52, 31.96], [1.97, 1.4, 31.66], [5.1, 2.64, 29.89], [7.51, 2.38, 30.74], [0.84, 14.78, 29.86], [2.22, 5.23, 29.82], [5.1, 10.31, 50.9], [4.24, 4.93, 50.15], [0.87, 7.45, 50.1], [8.46, 7.52, 50.74], [8.46, 4.16, 48.62], [4.45, 9.03, 48.66], [7.75, 6.56, 48.59], [5.31, 6.52, 48.42], [8.48, 7.85, 46.57], [7.78, 2.78, 46.46], [4.45, 5.29, 46.44], [5.3, 10.18, 46.41], [5.19, 6.61, 44.49], [7.79, 6.51, 44.42], [4.47, 9.01, 44.4], [8.64, 4.01, 44.32], [5.2, 10.32, 42.42], [7.8, 10.22, 42.35], [7.79, 2.81, 42.33], [8.65, 7.72, 42.25], [8.52, 4.11, 40.36], [4.51, 8.97, 40.28], [7.8, 6.52, 40.26], [5.36, 6.47, 40.18], [8.53, 7.82, 38.29], [7.83, 2.77, 38.21], [7.81, 10.23, 38.19], [5.37, 10.18, 38.12], [5.24, 6.57, 36.22], [7.84, 6.48, 36.14], [4.52, 8.98, 36.12], [2.08, 8.93, 36.05], [5.26, 10.27, 34.1], [4.54, 5.28, 34.03], [7.79, 2.72, 34.15], [8.75, 7.71, 34.03], [8.62, 4.1, 32.26], [4.72, 9.07, 31.8], [7.8, 6.47, 32.15], [5.41, 6.49, 31.83], [8.46, 7.5, 30.08], [1.02, 7.38, 30.6], [4.64, 5.05, 29.95], [5.76, 10.54, 29.67], [8.41, 0.39, 50.9], [7.55, 9.89, 50.15], [4.18, 12.41, 50.1], [1.85, 12.48, 50.74], [1.85, 9.11, 48.62], [7.76, 13.99, 48.66], [1.14, 11.52, 48.59], [8.62, 11.48, 48.42], [1.87, 12.8, 46.57], [1.17, 7.74, 46.46], [7.76, 10.25, 46.44], [8.61, 0.26, 46.41], [8.5, 11.57, 44.49], [1.18, 11.47, 44.42], [7.78, 13.97, 44.4], [2.03, 8.96, 44.32], [8.51, 0.4, 42.42], [1.19, 0.31, 42.35], [1.18, 7.76, 42.33], [2.04, 12.67, 42.25], [1.91, 9.07, 40.36], [7.81, 13.93, 40.28], [1.19, 11.47, 40.26], [8.66, 11.43, 40.18], [1.92, 12.78, 38.29], [1.22, 7.73, 38.21], [1.2, 0.31, 38.19], [8.67, 0.26, 38.12], [8.55, 11.53, 36.22], [1.23, 11.44, 36.14], [7.83, 13.94, 36.12], [5.38, 13.89, 36.05], [8.56, 0.35, 34.17], [7.87, 10.2, 34.06], [1.29, 7.71, 34.08], [2.06, 12.68, 34.02], [2.1, 9.1, 32.15], [7.8, 13.86, 32.05], [1.24, 11.46, 32.07], [8.72, 11.36, 31.85], [1.85, 12.55, 30.02], [4.42, 13.04, 29.95], [8.33, 9.92, 29.84], [8.34, 0.13, 29.8]], "relaxed_positions_A": [[4.95, 4.95, 6.7], [2.49, 2.48, 7.13], [4.96, 4.96, 9.23], [2.48, 4.96, 9.27], [4.96, 2.48, 9.27], [2.48, 2.48, 11.51], [0.0, 0.0, 11.85], [2.48, 2.48, 14.57], [0.0, 0.0, 14.92], [2.48, 2.48, 17.15], [4.96, 2.48, 17.15], [2.48, 4.96, 17.15], [4.96, 4.96, 19.39], [2.48, 2.48, 19.73], [4.96, 4.96, 22.45], [2.48, 2.48, 22.8], [0.07, 0.05, 24.95], [2.54, 14.85, 24.83], [0.04, 2.49, 24.96], [2.49, 2.77, 27.4], [0.75, 0.26, 27.6], [4.95, 9.91, 6.7], [2.49, 7.44, 7.13], [4.96, 9.91, 9.23], [2.48, 9.91, 9.27], [4.96, 7.44, 9.27], [2.48, 7.44, 11.51], [0.0, 4.96, 11.85], [2.48, 7.44, 14.57], [0.0, 4.96, 14.92], [2.48, 7.44, 17.15], [4.96, 7.44, 17.15], [2.48, 9.92, 17.15], [4.96, 9.92, 19.39], [2.48, 7.44, 19.73], [4.96, 9.92, 22.45], [2.48, 7.44, 22.8], [9.91, 4.97, 25.07], [2.5, 4.97, 25.09], [0.03, 7.48, 25.11], [2.57, 7.34, 27.16], [9.64, 4.83, 27.51], [4.95, 14.87, 6.7], [2.49, 12.39, 7.13], [4.96, 14.87, 9.23], [2.48, 14.87, 9.27], [4.96, 12.39, 9.27], [2.48, 12.4, 11.51], [0.0, 9.92, 11.85], [2.48, 12.4, 14.57], [0.0, 9.92, 14.92], [2.48, 12.4, 17.15], [4.96, 12.4, 17.15], [2.48, 14.88, 17.15], [4.96, 14.88, 19.39], [2.48, 12.4, 19.73], [4.96, 14.88, 22.45], [2.48, 12.4, 22.8], [9.87, 9.94, 24.91], [2.44, 9.9, 25.16], [9.86, 12.42, 25.09], [2.45, 12.44, 26.98], [9.45, 10.15, 27.95], [9.91, 4.95, 6.7], [7.44, 2.48, 7.13], [0.0, 4.96, 9.23], [7.44, 4.96, 9.27], [0.01, 2.48, 9.27], [7.44, 2.48, 11.51], [4.96, 0.0, 11.85], [7.44, 2.48, 14.57], [4.96, 0.0, 14.92], [7.44, 2.48, 17.15], [9.92, 2.48, 17.15], [7.44, 4.96, 17.15], [9.92, 4.96, 19.39], [7.44, 2.48, 19.73], [9.92, 4.96, 22.45], [7.44, 2.48, 22.8], [4.96, 14.85, 25.0], [7.48, 0.06, 25.21], [4.92, 2.48, 25.3], [7.48, 2.59, 27.15], [4.85, 14.39, 27.78], [9.91, 9.91, 6.7], [7.44, 7.44, 7.13], [0.0, 9.91, 9.23], [7.44, 9.91, 9.27], [0.01, 7.44, 9.27], [7.44, 7.44, 11.51], [4.96, 4.96, 11.85], [7.44, 7.44, 14.57], [4.96, 4.96, 14.92], [7.44, 7.44, 17.15], [9.92, 7.44, 17.15], [7.44, 9.92, 17.15], [9.92, 9.92, 19.39], [7.44, 7.44, 19.73], [9.92, 9.92, 22.45], [7.44, 7.44, 22.8], [4.97, 4.96, 24.93], [7.41, 4.95, 24.9], [4.93, 7.45, 25.0], [7.45, 7.4, 27.07], [5.14, 5.37, 27.75], [9.91, 14.87, 6.7], [7.44, 12.39, 7.13], [0.0, 14.87, 9.23], [7.44, 14.87, 9.27], [0.01, 12.39, 9.27], [7.44, 12.4, 11.51], [4.96, 9.92, 11.85], [7.44, 12.4, 14.57], [4.96, 9.92, 14.92], [7.44, 12.4, 17.15], [9.92, 12.4, 17.15], [7.44, 14.88, 17.15], [9.92, 14.88, 19.39], [7.44, 12.4, 19.73], [9.92, 14.88, 22.45], [7.44, 12.4, 22.8], [4.95, 9.92, 24.9], [7.41, 9.92, 25.04], [5.01, 12.37, 24.98], [7.39, 12.5, 27.24], [4.82, 9.71, 27.81], [1.8, 5.34, 50.93], [0.93, 14.83, 50.18], [7.48, 2.48, 50.13], [5.16, 2.55, 50.77], [5.16, 14.06, 48.65], [1.15, 4.06, 48.69], [4.45, 1.59, 48.62], [2.01, 1.55, 48.44], [5.18, 2.87, 46.6], [4.48, 12.68, 46.49], [1.14, 0.32, 46.47], [2.0, 5.21, 46.44], [1.89, 1.64, 44.52], [4.48, 1.54, 44.44], [1.16, 4.04, 44.43], [5.33, 13.91, 44.35], [1.9, 5.35, 42.45], [4.5, 5.25, 42.38], [4.48, 12.71, 42.36], [5.34, 2.74, 42.28], [5.22, 14.02, 40.38], [1.2, 4.0, 40.31], [4.5, 1.54, 40.29], [2.05, 1.49, 40.21], [5.23, 2.85, 38.32], [4.52, 12.67, 38.24], [4.51, 5.25, 38.22], [2.06, 5.2, 38.14], [1.93, 1.6, 36.25], [4.53, 1.5, 36.17], [1.21, 4.0, 36.15], [8.69, 3.96, 36.08], [1.92, 5.28, 34.15], [1.23, 0.33, 34.03], [4.48, 12.65, 34.12], [5.33, 2.74, 33.98], [5.19, 14.04, 32.22], [1.3, 3.94, 31.95], [4.43, 1.52, 31.98], [1.98, 1.39, 31.7], [5.1, 2.63, 29.89], [7.52, 2.37, 30.72], [0.85, 14.76, 29.87], [2.19, 5.2, 29.83], [5.1, 10.3, 50.93], [4.24, 4.91, 50.18], [0.87, 7.44, 50.13], [8.46, 7.51, 50.77], [8.46, 4.14, 48.65], [4.45, 9.02, 48.69], [7.75, 6.54, 48.62], [5.31, 6.51, 48.44], [8.48, 7.83, 46.6], [7.78, 2.76, 46.49], [4.45, 5.28, 46.47], [5.3, 10.16, 46.44], [5.19, 6.6, 44.52], [7.79, 6.5, 44.44], [4.47, 9.0, 44.43], [8.64, 3.99, 44.35], [5.2, 10.31, 42.45], [7.8, 10.21, 42.38], [7.79, 2.79, 42.36], [8.65, 7.7, 42.28], [8.52, 4.1, 40.38], [4.51, 8.96, 40.31], [7.8, 6.5, 40.29], [5.36, 6.45, 40.21], [8.53, 7.81, 38.32], [7.83, 2.75, 38.24], [7.81, 10.21, 38.22], [5.37, 10.16, 38.14], [5.24, 6.56, 36.25], [7.84, 6.46, 36.17], [4.52, 8.96, 36.15], [2.07, 8.91, 36.08], [5.25, 10.26, 34.13], [4.52, 5.28, 34.06], [7.79, 2.72, 34.16], [8.74, 7.7, 34.06], [8.61, 4.09, 32.27], [4.69, 9.05, 31.83], [7.79, 6.45, 32.16], [5.39, 6.48, 31.86], [8.41, 7.49, 30.1], [0.99, 7.37, 30.55], [4.63, 5.04, 29.97], [5.75, 10.55, 29.74], [8.41, 0.38, 50.93], [7.54, 9.87, 50.18], [4.18, 12.4, 50.13], [1.85, 12.46, 50.77], [1.85, 9.1, 48.65], [7.76, 13.98, 48.69], [1.14, 11.5, 48.62], [8.62, 11.47, 48.44], [1.87, 12.79, 46.6], [1.17, 7.72, 46.49], [7.75, 10.24, 46.47], [8.61, 0.25, 46.44], [8.5, 11.56, 44.52], [1.18, 11.46, 44.44], [7.78, 13.96, 44.43], [2.03, 8.95, 44.35], [8.51, 0.39, 42.45], [1.19, 0.29, 42.38], [1.18, 7.75, 42.36], [2.04, 12.66, 42.28], [1.91, 9.06, 40.38], [7.81, 13.92, 40.31], [1.19, 11.46, 40.29], [8.66, 11.41, 40.21], [1.92, 12.77, 38.32], [1.21, 7.71, 38.24], [1.2, 0.29, 38.22], [8.67, 0.25, 38.14], [8.55, 11.52, 36.25], [1.23, 11.42, 36.17], [7.83, 13.92, 36.15], [5.38, 13.87, 36.08], [8.55, 0.34, 34.2], [7.86, 10.2, 34.08], [1.28, 7.7, 34.11], [2.05, 12.67, 34.06], [2.06, 9.08, 32.15], [7.78, 13.86, 32.09], [1.24, 11.46, 32.09], [8.71, 11.37, 31.89], [1.84, 12.53, 30.03], [4.42, 13.05, 29.95], [8.29, 9.92, 29.88], [8.34, 0.1, 29.82]], "largest_force_eV_per_A": 0.056}, "notes_on_the_results": {"warnings": ["The slab of Ba₂ZrS₄ carries a field, by which its levels are put 0.29 eV lower at the interface than in its middle. The values are less sure for that."]}, "run_times": ["structure search with the learned potential PET-MAD and D3 (258 atoms): 415 s on 16 vCPUs (AMD EPYC).", "r²SCAN+rVV10 potentials and edges of a bulk crystal in our DFT code, 2 runs (4 to 7 atoms): 4 to 7 s each on 16 vCPUs (AMD EPYC).", "HSE06 band edges of a bulk crystal in our DFT code, 2 runs (4 to 7 atoms): 7 to 10 s each on 16 vCPUs (AMD EPYC).", "r²SCAN+rVV10 relaxation of a slab in our DFT code, 3 runs (126 to 258 atoms): 76 to 1,484 s each on 16 vCPUs (AMD EPYC).", "r²SCAN+rVV10 single point of a slab in our DFT code, 3 runs (126 to 258 atoms): 86 to 377 s each on 16 vCPUs (AMD EPYC)."]}